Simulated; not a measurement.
{"formula": "Fr2(NO2)(NO3)", "space_group": "Ima2", "property": "Bader charges", "method": {"name": "r²SCAN, with Bader's analysis of the density", "program": "our DFT code", "known_error": "In our tests on over 100 crystals, our DFT code's and VASP's mean charges of an element differed by 0.01 e in the median, and by about 0.3 e at most, in perchlorates, where our DFT code's match a calculation with all the electrons."}, "notes": ["Sites are numbered by element in the order of the structure's list, and are given only where an element's atoms differ by 0.05 e or more.", "A Bader charge is not an oxidation state: in a salt it's usually smaller, and in an alloy it also counts how the atoms share the space.", "Our own script averages the atoms' charges, and gives any maximum of the density on a bond between two like atoms of a non-metal or metalloid to those atoms.", "The values leave out spin–orbit coupling.", "The remaining notes are on the crystal's structure and ground state.", "Nearly all the compounds of Fr from which the hull is built are copies of like elements' compounds, so a missing competing phase is likelier than usual.", "The gap in r²SCAN is typically 20 to 30% too narrow, by our tests."], "values": {"mean_charges_e": {"Fr": 0.93, "N": 0.67, "O": -0.64}, "charges_of_unlike_sites_e": {"N1": 0.47, "N2": 0.88, "O1": -0.61, "O2": -0.69, "O3": -0.6}, "mean_basin_volumes_Å3": {"Fr": 40.5, "N": 9.1, "O": 16.4}}, "structure": {"cell": {"a": 17.778, "b": 6.737, "c": 6.118}, "sites": [["Fr", "8c", 0.1158, 0.0056, 0], ["N", "4a", 0, 0, 0.5061], ["N", "4b", 0.25, 0.0285, 0.5455], ["O", "4b", 0.25, 0.1759, 0.6721], ["O", "8c", 0.0009, 0.6569, 0.8947], ["O", "8c", 0.1887, 0.5448, 0.9843]], "relaxed_in": "r²SCAN", "starting_structure": "a guess, made by putting other elements into another crystal's structure, with its cell estimated from like compounds, by learned potentials and a fit to DFT's volumes"}, "ground_state": {"method": "r²SCAN", "program": "our DFT code", "energy_above_hull_meV_per_atom": 9, "magnetic_order": "none"}, "run_times": {"this_property": ["Our DFT code, r²SCAN single point with Bader charges (18 atoms, 120 k-points): 79 s on 4 vCPUs (Intel Xeon)."]}}